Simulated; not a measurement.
{"formula": "Cs2AgH3", "space_group": "C2/c", "property": "elastic stiffness", "method": {"name": "r²SCAN, from the stresses under strains of about 1% with the atoms relaxed, at 0 K", "program": "dft", "known_error": "In our tests of r²SCAN on semiconductors and insulators without moments, the bulk modulus was typically 6% from the measured one (167 crystals), and the shear modulus 4%, mostly too high (57)."}, "notes": ["The constants are the independent ones, in Voigt's notation, with x along a and y in the plane of a and b.", "The first three moduli are a polycrystal's, as Hill's means of Reuss's and Voigt's bounds, and they give the sound speeds and the Debye temperature. The hydrostatic bulk modulus is a single crystal's, in the limit of zero pressure. The minimum conductivity is Cahill's estimate of what vibrations alone would carry in the same solid fully disordered, at high temperature, and isn't the crystal's.", "An elastically stable crystal can still have unstable vibrations.", "The remaining notes are on the crystal's structure and ground state.", "The gap in r²SCAN is typically 20 to 30% too narrow, by our tests."], "values": {"bulk_modulus_GPa": 11.0, "shear_modulus_GPa": 5.0, "young_modulus_GPa": 12.9, "poisson_ratio": 0.31, "elastically_stable": true, "elastic_constants_GPa": {"C11": 17.7, "C12": 6.9, "C13": 6.7, "C22": 17.4, "C23": 7.5, "C33": 22.6, "C44": 3.6, "C55": 5.3, "C66": 5.4, "C15": -2.6, "C25": 0.8, "C35": 2.7, "C46": -0.5}, "density_g_per_cm3": 4.0, "hydrostatic_bulk_modulus_GPa": 11.0, "bulk_modulus_bounds_GPa": [11.0, 11.1], "shear_modulus_bounds_GPa": [4.6, 5.3], "universal_anisotropy_index": 0.77, "bulk_over_shear_modulus": 2.23, "young_moduli_along_x_y_z_GPa": [12.0, 13.3, 16.4], "linear_compressibilities_along_x_y_z_per_TPa": [34.8, 33.9, 22.6], "longitudinal_sound_speed_km_per_s": 2.1, "transverse_sound_speed_km_per_s": 1.11, "mean_sound_speed_km_per_s": 1.24, "debye_temperature_K": 125, "minimum_lattice_thermal_conductivity_W_per_m_K": 0.27}, "structure": {"cell": {"a": 11.29, "b": 7.381, "c": 8.532, "beta": 118.35}, "sites": [["Cs", "8f", 0.1607, 0.1788, 0.1836], ["Ag", "4e", 0, 0.5952, 0.25], ["H", "4e", 0, 0.8397, 0.25], ["H", "8f", 0.1361, 0.4754, 0.4261]], "relaxed_in": "r²SCAN", "starting_structure": "a guess, made by putting other elements into another crystal's structure, and relaxing or resizing it with learned potentials"}, "ground_state": {"method": "r²SCAN", "program": "dft", "energy_above_hull_meV_per_atom": 11, "magnetic_order": "none"}, "notes_on_the_results": {"notes": ["The remaining notes are on the crystal's structure and ground state.", "The crystal lies 11 meV per atom above another structure of this formula, one from our own calculations in space group P2_1/c."]}, "run_times": {"this_property": ["r²SCAN relaxation in a fixed cell for the elastic constants, 9 runs (12 atoms, 60 k-points): from 10 s (3 steps) to 22 s (5 steps) on 16 vCPUs (Intel Xeon), summing to 2.3 min."]}}